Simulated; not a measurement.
{"series": "Adsorption of ethyl compounds, EtX, on W(110), with half a layer of O in threefold hollows (2×1)", "what_changes": "the head group X", "about": "These values are gathered from the members' own records, and the series may have further members that aren't given here. A pair of members is compared in the methods that have both. The methods disagree on it if two put it in opposite orders, each by more than any stated margin, and it's otherwise too close to tell if one is within that margin. Signs are counted likewise. A percentage is null where the mean size is within the margin. Agreement between methods doesn't show that they're right.", "quantities": [{"quantity": "adsorption energy, in eV", "methods_and_checks": ["Plane-wave PAW DFT, with one adsorbate in a periodic slab's cell. A learned potential proposed the poses, r²SCAN+rVV10 relaxed the best, and the other functionals took its lowest structure, which they relaxed again on metals and left as it was elsewhere, so another form may be lower in them. Each value is for the lowest structure found in which the adsorbate stays whole, counted from the clean slab and the free adsorbate, and is negative for binding. A member that reacted in every start, or in effect in its lowest structure, is missing. Reactions weren't searched for and no barrier was calculated, so a member with no remark on a lower product may be only metastable too. Members can also differ in their cell, as each one's coverage shows, and unlike surfaces in their slab's thickness and in how fully they're ended."], "members": [{"member": "C2H6", "note": "0.9 per nm²; no bond to the surface; its class is unchecked against measurements", "r²SCAN+rVV10": -0.32, "rev-vdW-DF2": -0.26, "vdW-DF2": -0.24}, {"member": "EtOH", "note": "0.9 per nm²; O bonded to the surface's W at 2.36 Å; its class is unchecked against measurements", "r²SCAN+rVV10": -1.03, "rev-vdW-DF2": -0.86, "vdW-DF2": -0.68}, {"member": "EtSH", "note": "0.9 per nm²; S bonded to the surface's W at 2.43 Å; the search also met a lower product of a reaction, at -2.60 eV in r²SCAN+rVV10; its class is unchecked against measurements", "r²SCAN+rVV10": -1.26, "rev-vdW-DF2": -1.1, "vdW-DF2": -0.64}, {"member": "EtCOOH", "note": "0.9 per nm²; O bonded to the surface's W at 2.19 Å, hydrogen-bonded; its class is unchecked against measurements", "r²SCAN+rVV10": -1.39, "rev-vdW-DF2": -1.21, "vdW-DF2": -0.92}, {"member": "EtI", "note": "0.9 per nm²; I bonded to the surface's W at 2.91 Å; its class is unchecked against measurements", "r²SCAN+rVV10": -0.95, "rev-vdW-DF2": -0.83, "vdW-DF2": -0.57}], "agreement": {"margin": 0.05, "all methods": {"on_each_member's_sign": {"agree": 5, "disagree": 0}, "on_each_pair's_order": {"agree": 8, "disagree": 0, "too_close_to_tell": 2}}, "rev-vdW-DF2 against r²SCAN+rVV10": {"on_each_member's_sign": {"agree": 5, "disagree": 0}, "on_each_pair's_order": {"agree": 9, "disagree": 0, "too_close_to_tell": 1}, "mean_difference": 0.138, "mean_absolute_difference_as_percent_of_the_mean_size": 13.9, "mean_absolute_difference_in_changes_between_members_as_percent_of_their_mean_size": 11.8}, "vdW-DF2 against r²SCAN+rVV10": {"on_each_member's_sign": {"agree": 5, "disagree": 0}, "on_each_pair's_order": {"agree": 9, "disagree": 0, "too_close_to_tell": 1}, "mean_difference": 0.38, "mean_absolute_difference_as_percent_of_the_mean_size": 38.4, "mean_absolute_difference_in_changes_between_members_as_percent_of_their_mean_size": 49.0}}}]}